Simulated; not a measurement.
{"property": "segregation of a dopant, solute or vacancy to a planar fault", "host": "Au", "host_structure": "fcc", "fault": "top of the slip by 1/6[1 1 -2] on (1 1 1)", "guest": "Te on a site of Au", "series": ["Guests on sites of Au at the top of the slip by 1/6[1 1 -2] on (1 1 1) in fcc Au"], "definition": "A segregation energy is that of the cell with the guest at a site, less that with it at the reference, 10.8 Å from the fault's middle. A negative one means that the fault binds the guest. The crystal has slipped by 0.55 of the vector, where its energy is highest, so a negative one lowers the barrier to slip.", "method": "r²SCAN, with plane waves and PAW, in a fixed periodic cell of 108 sites, in which the faults lie 22 Å apart and the guest 10.1 Å from its images. The learned potential PET-MAD, which knows no charge, relaxed 15 starts, with the guest or its neighbours pushed off each site. r²SCAN relaxed every atom, from each ideal site, keeping each start's symmetry, with each atomic plane's centre held sideways. The plane waves faded out smoothly about a cutoff of 420 eV, with Gaussian smearing of 0.2 eV, and energies are taken to zero width. It was relaxed on 4×4×1 k-points, and its energy is on 6×6×2. The DFT code's search for lower electronic states ran on each final structure, on the coarser mesh, and included magnetic ones. PBEsol and RPBE repeated the main sites as single points on r²SCAN's structures, at 330 and 330 eV. The structures were scaled by 0.990 for PBEsol and 1.018 for RPBE, which brings the pure host to that functional's own volume. There is no spin–orbit coupling, and no vibration or temperature. Neighbours are listed out to 3.56 Å, or to 1.22 times the nearest one's distance if that is more.", "known_errors": "These segregation energies haven't been checked against measurements. Wider or longer cells, or denser k-meshes, moved the energies of ten substitutional solutes in nonmagnetic elemental metals by 0.005 eV (5%) on average, and at most by 0.02. Larger cells weren't tried in compounds. A search with three times the starts and no symmetry changed one of 13 cases drawn at random, none of them an interstitial, by over 0.01 eV. That was Ni in TiN, by 0.06, which can leave its site in several directions. A metal's expansion is an estimate, corrected by the finer mesh's stress and a guessed stiffness, and can differ by 0.05 Å from its relaxed structure's.", "segregation_energy_on_the_site_nearest_the_fault's_middle_eV": {"r2SCAN": -0.163, "PBEsol": -0.155, "RPBE": -0.131}, "agreement": "The methods agree on the sign. They span 0.032, or 21% of their mean size.", "sites": [{"height_ang": -1.23, "segregation_energy_eV": {"r2SCAN": -0.163, "PBEsol": -0.155, "RPBE": -0.131}, "r2SCAN": {"without_the_guest": {"neighbours_ang": "2 Au at 2.857, 6 Au at 2.916, 3 Au at 2.924, 1 Au at 3.462", "bader_charge_e": 0.0}, "neighbours_ang": "2 Au at 2.878, 2 Au at 2.942, 2 Au at 2.972, 3 Au at 3.042, 2 Au at 3.099, 1 Au at 3.394", "move_off_the_site_ang": 0.14, "bader_charge_e": 0.36, "segregation_on_the_coarser_mesh_eV": -0.18}}, {"height_ang": -3.62, "segregation_energy_eV": {"r2SCAN": -0.042, "PBEsol": -0.053, "RPBE": -0.036}, "r2SCAN": {"without_the_guest": {"neighbours_ang": "9 Au at 2.916, 3 Au at 2.924", "bader_charge_e": 0.0}, "neighbours_ang": "2 Au at 2.964, 2 Au at 2.970, 2 Au at 2.979, 1 Au at 2.987, 2 Au at 2.992, 3 Au at 3.022", "move_off_the_site_ang": 0.04, "bader_charge_e": 0.38, "segregation_on_the_coarser_mesh_eV": -0.048}}, {"height_ang": -6.0, "segregation_energy_eV": {"r2SCAN": -0.003}, "r2SCAN": {"without_the_guest": {"neighbours_ang": "12 Au at 2.916", "bader_charge_e": 0.0}, "neighbours_ang": "6 Au at 2.973, 3 Au at 2.996, 3 Au at 3.004", "move_off_the_site_ang": 0.01, "bader_charge_e": 0.38, "segregation_on_the_coarser_mesh_eV": -0.01}}, {"height_ang": -8.38, "segregation_energy_eV": {"r2SCAN": 0.005}, "r2SCAN": {"without_the_guest": {"neighbours_ang": "12 Au at 2.916", "bader_charge_e": 0.0}, "neighbours_ang": "6 Au at 2.973, 6 Au at 3.000", "move_off_the_site_ang": 0.0, "bader_charge_e": 0.38, "segregation_on_the_coarser_mesh_eV": 0.008}}, {"height_ang": -10.76, "role": "the reference", "stands_at_eV": 0.0, "r2SCAN": {"without_the_guest": {"neighbours_ang": "12 Au at 2.917", "bader_charge_e": 0.0}, "neighbours_ang": "6 Au at 2.973, 6 Au at 3.000", "move_off_the_site_ang": 0.0, "bader_charge_e": 0.38}}], "change_in_the_fault's_energy_for_each_percent_of_those_sites_mJ_per_m2": {"about": "It's an estimate for dilute guests spread at random, with no segregation. One part sums the energies on the 6 atomic planes of Au nearest the fault, and is uncertain by about 0.7, from the reference alone. The other is from the fault's own stress, as each per cent changes the lattice by +0.181%, taken as alike along all axes.", "r2SCAN": -4.6, "its_parts": {"from_the_sites": -9.0, "from_the_lattice": 4.5}}, "relaxation_volume_at_the_reference_from_the_cell's_pressure_r2SCAN_ang3": 9.5, "clean_fault_r2SCAN": {"energy_mJ_per_m2": 76.1, "expansion_along_the_normal_ang": 0.09, "volume_for_each_site_ang3": 17.62}, "perfect_crystal_r2SCAN": {"space_group": "Fm-3m (225)", "unstrained_cell_to_which_the_indices_refer": {"a_ang": 4.124, "b_ang": 4.124, "c_ang": 4.124, "alpha": 90.0, "beta": 90.0, "gamma": 90.0}, "bulk_modulus_at_fixed_shape_and_sites_GPa": 154}, "structures_r2SCAN": {"about": "The atoms are those nearest the guest, in Å from it, with z along the fault's normal.", "cell_ang": [[8.749, -5.051, 0.0], [0.0, 10.103, 0.0], [0.802, 0.463, 21.524]], "at_a_height_of_-1.23_ang": ["Te 0.000 0.000 0.000", "Au 0.887 -1.223 2.449", "Au -0.616 1.380 2.449", "Au -1.469 -2.547 -0.121", "Au -2.940 0.001 -0.121", "Au 1.579 -2.515 -0.113", "Au -1.389 2.625 -0.113", "Au -1.417 -0.818 -2.561", "Au 1.542 2.620 -0.139", "Au 3.040 0.026 -0.139", "Au 1.539 -0.817 -2.563", "Au 0.062 1.741 -2.563", "Au -2.082 -1.202 2.396", "Au 2.343 1.353 2.348", "Au 0.061 -3.314 -2.512", "Au -2.840 1.710 -2.512", "Au 2.961 1.710 -2.531", "Au -0.599 -3.711 2.351", "Au -3.513 1.336 2.351", "Au 3.780 -1.186 2.344", "Au 0.863 3.866 2.344", "Au -0.608 -0.351 4.778", "Au 0.080 -4.981 -0.116", "Au -4.273 2.560 -0.116", "Au 2.325 -3.725 2.362", "Au -2.064 3.876 2.362", "Au -4.348 -2.510 -0.126", "Au -4.333 -0.819 -2.535", "Au -2.876 -3.343 -2.535", "Au 2.991 -3.335 -2.525"], "at_the_reference": ["Te 0.000 0.000 0.000", "Au 1.487 2.575 0.001", "Au 2.973 0.000 0.001", "Au -1.487 -2.575 -0.001", "Au -2.973 0.000 -0.001", "Au 1.487 -2.575 0.000", "Au -1.487 2.575 0.000", "Au 0.001 -1.720 2.458", "Au 1.489 -0.861 -2.458", "Au -1.489 0.861 2.458", "Au -0.001 1.720 -2.458", "Au 1.492 0.861 2.457", "Au -1.492 -0.861 -2.457", "Au 2.910 1.680 -2.401", "Au -2.910 -1.680 2.401", "Au 0.000 -3.361 -2.400", "Au 2.910 -1.681 2.400", "Au -2.910 1.681 -2.400", "Au 0.000 3.361 2.400", "Au -4.375 -2.526 0.000", "Au 0.000 -5.051 0.000", "Au -4.375 2.526 0.000", "Au 2.929 3.374 2.403", "Au -4.386 -0.849 -2.403", "Au 4.386 0.849 2.403", "Au -2.929 -3.374 -2.403", "Au 1.457 -4.224 2.403", "Au 2.930 -3.373 -2.403", "Au -2.930 3.373 2.403", "Au -1.457 4.224 -2.403"]}, "run_times": ["r²SCAN relaxation of the perfect crystal, in the DFT code (1 atoms): 12 s on 8 vCPUs (AMD EPYC).", "r²SCAN single points of the perfect crystal, in the DFT code (9 atoms): 137 s on 8 vCPUs (AMD EPYC).", "r²SCAN relaxations and single points along a slip, in the DFT code, 2 runs (9 atoms): 99 to 1,285 s each on 16 vCPUs (AMD EPYC).", "a search of a guest's sites and forms on the learned potential PET-MAD (108 atoms): 55 s on 16 vCPUs (AMD EPYC).", "r²SCAN runs of the wide cell without a guest, in the DFT code, 2 runs (108 atoms): 129 to 742 s each on 16 vCPUs (AMD EPYC).", "r²SCAN relaxation and single point of a guest at one site, in the DFT code, 5 runs (108 atoms): 2,383 to 3,128 s each on 16 vCPUs (AMD EPYC 9755, Intel Xeon).", "PBEsol search for the perfect crystal's volume, in the DFT code (1 atoms): 5 s on 8 vCPUs (AMD EPYC).", "PBEsol single points on r²SCAN's structures, in the DFT code, 3 runs (108 atoms): 497 to 684 s each on 16 vCPUs (AMD EPYC, Intel Xeon 6975P-C).", "RPBE search for the perfect crystal's volume, in the DFT code (1 atoms): 5 s on 8 vCPUs (AMD EPYC).", "RPBE single points on r²SCAN's structures, in the DFT code, 3 runs (108 atoms): 613 to 1,086 s each on 16 vCPUs (AMD EPYC, Intel Xeon 6975P-C, Intel Xeon Platinum 8488C)."]}